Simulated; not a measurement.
{"reaction": "SiH2I2 + Al(CH3)3 → SiH2ICH3 + Al(CH3)2I", "what": "Exchange of ligands in the gas: I on Si changes places with CH3 on the Al of Al(CH3)3.", "about": "One reaction of two uncharged molecules in the gas. The first is a precursor for atomic layer or chemical vapour deposition, a fragment of one or the product of its earlier exchanges, and the other a co-reactant, etchant, by-product or radical that it may meet. Such reactions run where doses overlap, and are only analogues of those on a surface. The reaction was listed by rule, so the same pair may react faster in another way, and its molecules may never have been made. Each is taken as a monomer, though some, such as BH3 and many of Al's, dimerise. Formulas show which atoms are joined, and no multiple bonds.", "method": {"program": "PySCF 2.15.1, in Gaussian basis sets with density fitting. Elements beyond Kr have scalar-relativistic core potentials, and lighter ones no relativity.", "search": "The learned potential OrbMol-v2 searched each molecule's shapes, conformers and spins. It sought the path from random guesses with the bonds half made, and by drawing the free molecules together, and followed each saddle down on both sides. Isomers of one complex are taken to interconvert freely.", "structures": "The lowest few forms of each molecule and the lowest path's saddles were relaxed in ωB97X-D3(BJ), in def2-TZVP with def2-SVP on C and H. So were that path's intermediates, and the reactants' complex and the deepest one where the potential binds them by over 34 kJ/mol, in one whole spin. That functional also gave the harmonic vibrations (by finite differences), the dipoles, the Mayer bond orders and the Hirshfeld charges, whose free atoms are spherical, spin-restricted Hartree–Fock ones.", "energies": "Single points on those structures in def2-TZVPD, with no counterpoise correction. ωB97M-V is the main method, and each molecule has the spin that is lowest in it. Open shells are unrestricted, and so is a singlet saddle, pair's complex or molecule with a partly filled d shell, where ωB97X-D3(BJ) finds that lower. Those states were tested for stability only in that functional, from which the others start. The d⁰ molecules of Cr, Ru and Os were tested too, unless a doubt says otherwise, but are taken as open shells only where all four functionals prefer that by 8 kJ/mol or more, since exact exchange favours it. Other singlet molecules are restricted and untested. r²SCAN has no exact exchange, and usually puts barriers too low. Spin–orbit coupling is left out, but for the levels of free O, OH and halogen atoms, which are from separate first-order PBE0 runs in our DFT code.", "CCSD(T)": "On restricted Hartree–Fock orbitals with a frozen core, in def2-TZVPP, plus MP2's change on going to def2-QZVPP. It isn't extrapolated to a complete basis. Transition metals' outer s and p shells, and the d shells of Ga to Br and In to I, are correlated in these valence bases with no counterpoise correction, which overbinds their saddles and complexes (by up to 26 kJ/mol, or 39%, in a few tests in MP2).", "thermal_terms": "Ideal gases at 1 bar, of rigid rotors with unscaled harmonic vibrations, each in one conformer. The entropy of modes under about 100 cm⁻¹ is damped by Grimme's formula. All the methods share these terms.", "rates": "Transition-state theory from the free reactants over each saddle, with Eckart's tunnelling. That is in series with their meeting, as hard spheres 5 Å across, and with the products' parting, by detailed balance with such a meeting (or for a single product, with its falling apart at kT/h). They're forward rates, in the limit of high pressure, with any complex in a steady state. An error of 10 kJ/mol changes one eightfold at 300 °C. The shared entropies' error can be tenfold too, and isn't in the spread."}, "known_errors": ["Against measurements on small molecules, ωB97M-V missed three of our five marks. Its reaction enthalpies are off by 7 kJ/mol on average (8%) in 27 cases with no transition metal, which passed, and by 20 (24%) in 14 with one, which missed. Its 16 rates of abstraction are off threefold on average, which passed. Its 12 other rates are off twentyfold, and their changes between like cases by 106%, which missed. The worst are its only two of transition metals: Ti(NMe2)4 with NH3 is ten million times too slow, for no known reason, and Fe(CO)4 with H2, which changes spin, 20,000 times too fast. Its 20 activation energies are off by 7 kJ/mol (42%), which missed. In that order CCSD(T), which lacks that Ti case, is off by 6%, 16%, elevenfold, eightfold and 21%. Four more cases have no calculated rate. Nearly all the rates are of silanes and germanes, and none is of Mo, W, Ru, Rh or Ir, nor of an exchange between centres, a silylation, an addition to an oxo or a transfer of O.", "In 47 random cases with a rate, most of them small, a separate search from other random starts gave one over ten times higher in 1 (2%), by 300,000 times, and over ten times lower in 2.", "DFT refines only the potential's lowest saddle for a stage, unless that fails. "], "molecules": {"SiH2I2": {"spin": "singlet", "reacting_bonds": ["Si–I 2.41 Å, order 1.18"], "charges_e": ["Si +0.24"], "dipole_D": 0.84, "symmetry_number": 2}, "Al(CH3)3": {"spin": "singlet", "reacting_bonds": ["Al–C 1.96 Å, order 1.05"], "dipole_D": 0.01, "symmetry_number": 6}, "SiH2ICH3": {"spin": "singlet", "reacting_bonds": ["Si–C 1.86 Å, order 1.13"], "charges_e": ["Si +0.30"], "dipole_D": 1.96, "symmetry_number": 1}, "Al(CH3)2I": {"spin": "singlet", "reacting_bonds": ["Al–I 2.47 Å, order 1.13"], "charges_e": ["Al +0.53"], "dipole_D": 2.25, "symmetry_number": 2}}, "reaction_enthalpy_at_298_K_kJ_mol": {"ωB97M-V": -90.8, "PW6B95-D3(BJ)": -88.5, "PBE0-D3(BJ)": -89.9, "r²SCAN-D4": -90.6, "CCSD(T)": -91.9, "range": "3.4 kJ/mol, 4% of their mean size", "signs": "agree"}, "of_which_zero_point_kJ_mol": 5.3, "reaction_entropy_at_298_K_J_mol_K": 7.1, "ωB97M-V_reaction_free_energy_at_1_bar_kJ_mol": {"100 °C": -93.8, "200 °C": -95.0, "300 °C": -96.2, "400 °C": -97.5}, "paths": [{"whole_spin": "singlet", "tries": 128, "path": "The lowest found. A lower one may exist.", "stages": [{"saddle_between": "the reactants' complex and the products' complex, by descents on the potential, whose saddle is like this one", "imaginary_mode_cm-1": "146i", "enthalpy_over_the_free_reactants_at_298_K_kJ_mol": {"ωB97M-V": 68.2, "PW6B95-D3(BJ)": 54.9, "PBE0-D3(BJ)": 54.0, "r²SCAN-D4": 61.2, "CCSD(T)": 71.2, "range": "17.2 kJ/mol, 28% of their mean size", "signs": "agree"}, "of_which_zero_point_kJ_mol": 9.1, "entropy_at_298_K_J_mol_K": -189.5, "parting": ["Si–I 2.65 Å, order 0.73", "Al–C 2.13 Å, order 0.53"], "forming": ["Si–C 2.15 Å, order 0.67", "Al–I 2.61 Å, order 0.62"], "other_bonds_between_the_two": ["Si–Al 2.84 Å, order 0.17"], "charge_on_the_first_reactants_atoms_e": -0.06, "structure_Å": "I 0.00 0.00 0.00; Si -0.85 -0.60 -2.31; H -2.24 -0.15 -2.17; H -0.51 -2.02 -2.10; I 0.35 1.57 -3.24; Al 0.73 -0.58 -4.67; C -1.30 -1.18 -4.34; H -2.09 -1.75 -3.85; H -1.78 -0.43 -4.99; H -0.86 -1.97 -4.99; C 2.00 -1.70 -3.72; H 3.03 -1.44 -4.05; H 1.85 -2.77 -3.94; H 1.98 -1.59 -2.62; C 0.79 -0.13 -6.56; H 0.76 -1.04 -7.19; H -0.05 0.51 -6.86; H 1.72 0.40 -6.80"}], "lowest_complexes_found": [{"what": "the products' complex", "enthalpy_over_the_free_reactants_at_298_K_kJ_mol": {"ωB97M-V": -130.2, "PW6B95-D3(BJ)": -132.3, "PBE0-D3(BJ)": -133.6, "r²SCAN-D4": -125.9, "range": "7.7 kJ/mol, 6% of their mean size", "signs": "agree"}, "entropy_at_298_K_J_mol_K": -163.8, "parting": ["Si–I 3.90 Å, order 0.03", "Al–C 4.15 Å, order 0.00"], "forming": ["Si–C 1.85 Å, order 1.15", "Al–I 2.52 Å, order 0.98"], "other_bonds_between_the_two": ["I–Al 2.82 Å, order 0.39"], "charge_on_the_first_reactants_atoms_e": 0.06}]}], "rates": {"°C": [100, 200, 300, 400], "log10_rate_constant_cm3_per_molecule_and_s": {"ωB97M-V": [-25.8, -23.5, -22.0, -20.9], "PW6B95-D3(BJ)": [-23.9, -22.1, -20.8, -19.9], "PBE0-D3(BJ)": [-23.8, -22.0, -20.7, -19.8], "r²SCAN-D4": [-24.8, -22.8, -21.4, -20.4], "CCSD(T)": [-26.2, -23.9, -22.3, -21.2], "range": [2.4, 1.9, 1.6, 1.4]}, "ωB97M-V_log10_chance_per_collision": [-16.3, -14.1, -12.6, -11.5], "ωB97M-V_limited_at_300_°C_by": "a saddle", "ωB97M-V_tunnelling_factor_at_the_highest_saddle": [1.0, 1.0, 1.0, 1.0]}, "run_times": ["search over shapes, conformers and spins, with the learned potential OrbMol-v2, 4 runs (5 to 13 atoms): 13 to 26 s each on 4 vCPUs (AMD EPYC).", "ωB97X-D3(BJ) relaxations and vibrations, and single points in four functionals, in PySCF, 4 runs (5 to 13 atoms): 118 to 320 s each on 4 vCPUs (AMD EPYC).", "search for a reaction's path, with the learned potential OrbMol-v2, 2 runs (18 atoms): 338 to 382 s each on 16 vCPUs (AMD EPYC, Intel Xeon).", "ωB97X-D3(BJ) saddle search and vibrations, and single points in four functionals, in PySCF (18 atoms): 1,397 s on 8 vCPUs (AMD EPYC).", "ωB97X-D3(BJ) relaxation of a complex, its vibrations, and single points in four functionals, in PySCF (18 atoms): 1,480 s on 8 vCPUs (AMD EPYC).", "CCSD(T) in a triple-zeta basis, and MP2 in that and a quadruple-zeta one, in PySCF (18 atoms): 5,308 s on 32 vCPUs (AMD EPYC).", "CCSD(T) in a triple-zeta basis, and MP2 in that and a quadruple-zeta one, in PySCF, 4 runs (5 to 13 atoms): 122 to 398 s each on 8 vCPUs (AMD EPYC)."]}